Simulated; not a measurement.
{"material": "amorphous Ge₃₄Si₁₀Se₃₉.₂Te₁₆.₈", "family": "chalcogenide glasses", "design": {"Ge": 34, "As": 0, "Sb": 0, "Si": 10, "Ga": 0, "chalcogens": {"Se": 70, "Te": 30}}, "nominal_atomic_percent": {"Ge": 34, "Si": 10, "Se": 39.2, "Te": 16.8}, "method": "One small cell of this glass, which a learned potential quenched from the melt. r²SCAN-D3 in the DFT code relaxed the atoms without spin, in a cell whose volume the potential had set, and HSE06 was run on the result. A gap lies between a cell's highest filled and lowest empty levels at Γ. The gap without tail states leaves about four orbitals per hundred atoms out of each band. The formation energy is from the elements' crystals, with no correction. The quench is many orders of magnitude faster than any real melt's, and the glass has no hydrogen or pores, so a deposited film may be denser or lighter. This composition may crystallise or unmix when it is really melted. In tests r²SCAN-D3 lowered the potential's resting cells by 20 to 75 meV/atom, so the potential's structures are approximate.", "check_against_measurements": "None of these values has been checked against measurements.", "atoms_in_the_cell": {"Ge": 27, "Se": 31, "Si": 8, "Te": 13}, "shows_crystalline_order": false, "formation_energy_ev_per_atom": -0.126, "r2scan_gap_ev": 0.496, "r2scan_gap_without_tail_states_ev": 1.372, "hse06_gap_ev": 0.756, "hse06_gap_without_tail_states_ev": 1.732, "relaxation": {"converged": true, "steps": 11, "energy_change_ev": -1.964, "largest_force_left_ev_per_angstrom": 0.048}, "structure_from_the_learned_potential": {"cubic_cell_side_angstrom": 13.287, "positions_angstrom": {"Ge": [[6.697, 10.773, 3.453], [9.127, 1.473, 1.256], [5.128, 1.728, 6.807], [0.57, 7.353, 12.601], [6.736, 0.757, 1.528], [2.296, 12.959, 8.903], [12.688, 4.62, 10.244], [9.311, 10.707, 1.019], [10.324, 9.819, 8.508], [12.192, 8.92, 11.55], [9.404, 2.291, 3.625], [11.848, 12.905, 7.908], [9.688, 2.281, 10.613], [0.918, 12.829, 12.334], [5.336, 6.782, 2.056], [1.142, 2.759, 6.217], [2.981, 6.613, 12.16], [0.516, 1.303, 8.321], [11.045, 1.891, 5.443], [3.97, 10.529, 12.149], [9.262, 12.052, 5.281], [12.828, 11.211, 10.839], [3.116, 9.197, 3.257], [3.131, 5.653, 9.401], [4.326, 4.456, 2.725], [4.428, 9.107, 7.986], [12.257, 0.11, 2.556]], "Se": [[7.212, 1.791, 10.354], [4.27, 6.66, 7.095], [8.058, 7.484, 6.097], [13.177, 0.841, 5.121], [9.14, 10.03, 3.353], [9.86, 0.906, 7.263], [12.658, 5.316, 12.513], [0.822, 5.548, 8.549], [10.639, 11.893, 9.905], [4.105, 8.113, 0.477], [7.517, 6.521, 1.134], [1.73, 5.631, 4.633], [5.449, 8.447, 3.875], [2.407, 4.474, 1.121], [1.666, 9.166, 5.368], [1.714, 10.544, 0.091], [1.205, 0.725, 1.389], [11.587, 8.022, 9.397], [11.765, 4.016, 6.378], [6.7, 8.342, 9.211], [7.203, 4.498, 7.794], [7.378, 11.174, 6.731], [9.051, 4.634, 4.004], [12.327, 4.05, 2.611], [5.587, 3.145, 0.868], [6.285, 5.417, 11.258], [0.3, 7.573, 1.996], [3.468, 11.655, 3.245], [11.553, 7.286, 4.962], [0.921, 10.96, 8.857], [12.998, 11.125, 3.006]], "Si": [[7.105, 4.602, 13.253], [0.887, 5.402, 2.511], [0.472, 7.527, 4.414], [1.607, 11.832, 2.004], [6.229, 3.709, 9.732], [11.268, 5.056, 4.394], [6.509, 6.666, 7.573], [8.147, 9.226, 7.586]], "Te": [[6.72, 11.228, 0.688], [2.916, 8.753, 10.31], [10.193, 4.703, 9.554], [3.862, 2.99, 9.161], [4.1, 12.518, 7.148], [10.007, 8.596, 12.939], [13.273, 2.117, 10.758], [7.128, 0.996, 4.214], [3.388, 13.234, 11.307], [9.465, 3.651, 13.106], [11.523, 10.667, 6.325], [10.675, 12.879, 0.149], [3.443, 2.214, 4.771]]}}, "structure_relaxed_by_dft": {"cubic_cell_side_angstrom": 13.287, "positions_angstrom": {"Ge": [[6.519, 10.618, 3.117], [8.761, 1.408, 1.441], [5.093, 1.808, 7.157], [0.611, 7.446, 12.591], [6.274, 0.86, 1.791], [2.235, 12.964, 8.909], [12.686, 4.583, 10.368], [9.221, 10.748, 0.942], [10.383, 9.794, 8.415], [12.31, 9.051, 11.418], [9.237, 2.247, 3.765], [11.854, 12.979, 7.785], [9.888, 2.099, 10.549], [0.508, 12.827, 12.548], [5.331, 6.63, 1.823], [1.057, 2.848, 6.425], [2.912, 6.604, 12.013], [0.454, 1.421, 8.548], [10.865, 2.024, 5.668], [3.696, 10.572, 12.239], [9.372, 11.895, 5.003], [12.922, 11.31, 10.613], [3.081, 9.023, 3.036], [3.292, 5.607, 9.622], [4.343, 4.331, 2.52], [4.404, 9.169, 7.999], [12.482, 0.493, 2.757]], "Se": [[7.43, 1.745, 10.222], [4.417, 6.783, 6.963], [8.244, 7.47, 6.151], [13.026, 0.915, 5.4], [9.097, 9.969, 3.243], [9.764, 0.983, 7.456], [12.477, 5.525, 12.548], [0.931, 5.664, 8.9], [10.651, 11.812, 9.788], [4.517, 7.88, 13.231], [7.641, 6.463, 1.17], [1.846, 5.577, 4.383], [5.488, 8.295, 3.618], [2.419, 4.503, 0.866], [1.672, 9.095, 5.254], [1.487, 10.549, 0.291], [1.524, 0.825, 1.844], [11.602, 8.006, 9.342], [11.556, 4.189, 6.374], [6.742, 8.457, 9.136], [7.226, 4.509, 7.76], [7.463, 11.187, 6.492], [9.07, 4.66, 3.759], [12.381, 3.909, 2.575], [5.624, 3.167, 0.621], [6.692, 5.464, 11.174], [0.059, 7.422, 1.911], [3.551, 11.463, 3.362], [11.622, 7.225, 4.832], [0.872, 11.01, 8.564], [12.897, 11.316, 3.047]], "Si": [[7.289, 4.612, 13.211], [0.893, 5.287, 2.324], [0.557, 7.46, 4.31], [1.651, 11.877, 2.228], [6.405, 3.666, 9.774], [11.249, 5.001, 4.284], [6.576, 6.682, 7.535], [8.196, 9.319, 7.499]], "Te": [[6.708, 10.905, 0.411], [2.813, 8.79, 10.237], [10.233, 4.573, 9.59], [3.978, 2.936, 9.612], [4.469, 12.477, 7.773], [9.976, 8.861, 12.622], [0.412, 2.269, 11.013], [6.823, 1.47, 4.405], [2.971, 13.143, 11.442], [9.517, 3.371, 13.157], [11.495, 10.653, 6.205], [10.412, 12.988, 0.361], [3.244, 1.895, 5.252]]}}, "run_times": ["a learned potential's quench at 0.5 K/ps in LAMMPS, 4 melts to a run, 4 runs (399 to 400 atoms): 4,878 to 6,644 s each on 4 vCPUs (AMD EPYC, Intel Xeon).", "a learned potential's quench of 6 small cells in LAMMPS (79 atoms): 199 s on 4 vCPUs (AMD EPYC).", "r²SCAN-D3 relaxation, 6 runs (79 to 82 atoms): 80 to 179 s each on 16 vCPUs (AMD EPYC, Intel Xeon).", "r²SCAN-D3 single point, 6 runs (79 to 82 atoms): 8 to 17 s each on 16 vCPUs (AMD EPYC, Intel Xeon).", "HSE06 single point, 6 runs (79 to 82 atoms): 24 to 44 s each on 16 vCPUs (AMD EPYC)."]}